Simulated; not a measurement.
{"formula": "Cs2LiScAt6", "space_group": "Fm-3m", "property": "orbital make-up of the electronic states", "method": {"name": "r²SCAN+rVV10, with Löwdin's projections of the states", "program": "our DFT code", "known_error": "In our tests on 61 crystals, our DFT code and VASP agreed within 0.05 eV on a centre and 1 point on a share nine times in ten, but another choice of orbitals often changes a share by 10 to 60% of itself, and typically moves a centre by 0.1 eV, or by 0.3 for an early metal's d and 0.7 for a metal's p."}, "notes": ["Our DFT code projects the states on free atoms' orbitals, made orthogonal by Löwdin's method, and our own script averages over energy, so counts and shares are approximate.", "A shell's centre is the mean energy of the middle 80% of its filled states, over all its element's atoms, and its marks are the means around their 10% and 90% points. Its count includes its share of the bonds, so a formally empty shell has one too.", "Energies are from the valence-band top, and states are counted down to −17 eV. A shell may have gaps between its marks, so its centre is a mean and needn't be a level. Weight in a distant band can pull a mark far out, and the centre too.", "The shares of the highest filled and the lowest empty state are means over any states that are degenerate with them. Those within 0.3 eV can differ, since a flatter band nearby can outweigh that state.", "The rest of the states lies in shells that aren't named, such as most elements' outer s, or in no orbital, as between the atoms. Most metals' empty p shells aren't projected on, so their neighbours' counts and shares take in part of that weight.", "The empty d shell of Cs isn't projected on, so the other atoms' shares take in part of that weight.", "The d shell of Sc is wide enough to take in part of the neighbours' states, so its weight in the filled states can be too high.", "These states are calculated without spin–orbit coupling, which would split At 6p and Cs 5p.", "The remaining notes are on the crystal's structure and ground state.", "Nearly all the compounds of At from which the hull is built are copies of like elements' compounds, so a missing competing phase is likelier than usual.", "Spin–orbit coupling, left out unless a result names it, is strong in At. In our r²SCAN tests it raised four astatides' formation energies by 0.2 eV per At atom, lowered KAtF₄'s by as much, and narrowed the astatides' gaps by up to 0.9 eV.", "The gap in r²SCAN+rVV10 is typically 20 to 30% too narrow, by our tests.", "With spin–orbit coupling a gap in r²SCAN+rVV10 is usually too narrow, so it needn't be nearer the real one than the gap without."], "structure": {"cell": {"a": 11.98}, "sites": [["Cs", "8c", 0.25, 0.25, 0.25], ["Li", "4a", 0, 0, 0], ["Sc", "4b", 0.5, 0.5, 0.5], ["At", "24e", 0.2523, 0, 0]], "relaxed_in": "r²SCAN+rVV10", "starting_structure": "a guess, made by putting other elements into a known structure and scaling its cell"}, "values": {"filled_shells": {"Cs 5p": {"electrons_per_atom": 6.0, "centre_eV": -8.0, "lower_mark_eV": -8.0, "upper_mark_eV": -8.0}, "Sc 3d": {"electrons_per_atom": 1.6, "centre_eV": -2.02, "lower_mark_eV": -6.0, "upper_mark_eV": -1.1}, "At 6p": {"electrons_per_atom": 5.5, "centre_eV": -1.57, "lower_mark_eV": -2.9, "upper_mark_eV": -0.4}}, "shares_within_0.3_eV_of_the_valence_band_top_percent": {"At 6p": 99, "the rest": 1}, "shares_within_0.3_eV_of_the_conduction_band_bottom_percent": {"Sc 3d": 87, "At 6p": 9, "the rest": 4}, "shares_of_the_highest_filled_state_percent": {"At 6p": 100}, "shares_of_the_lowest_empty_state_percent": {"Sc 3d": 90, "At 6p": 4, "the rest": 5}}, "ground_state": {"method": "r²SCAN+rVV10", "program": "our DFT code", "energy_above_hull_meV_per_atom": 19, "magnetic_order": "none"}, "notes_on_the_results": {"notes": ["The highest energy at which Cs 5p holds most of the states is −7.94 eV, and the next band begins 3.80 eV above that."]}, "run_times": {"this_property": ["Our DFT code, r²SCAN+rVV10 single point with density of states (10 atoms, 4×4×4 k-mesh, 8×8×8 k-mesh for the density of states): 21 s on 16 vCPUs (Intel Xeon)."]}}